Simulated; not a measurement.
{"subject": "Diffusion of Cl in place of Ni, with one Ni vacancy, along the Σ5 (210)[001] symmetric tilt boundary of NiAl (CsCl type)", "series": ["Vacancies, alone or with a guest, diffusing along the Σ5 (210)[001] symmetric tilt boundary of NiAl (CsCl type), in which the moving element changes", "Diffusion of Cl in place of Ni, with one Ni vacancy, along grain boundaries of NiAl (CsCl type), in which the boundary changes"], "method": "Plane-wave PAW r²SCAN, at a cutoff of 480 eV, with no spin–orbit coupling, zero-point energy, tunnelling or entropy. The periodic cell has 176 sites and one defect, 8.6 Å from its images. Its size is fixed, as are the atoms at its second boundary, 14.4 Å away. The perfect crystal's cell has 128 sites, and meshes that are about as dense. A learned potential proposed the defect's forms and the hops between them, some of several atoms at once, within about 4.5 Å of the boundary. An optimiser of ours then relaxed on r²SCAN's forces the forms that might be lowest, and the forms and saddles of the lowest routes, aiming at 0.03 eV/Å, on 5 k-points and with a Gaussian smearing of 0.25 eV. Those runs had no spin. It passed by those of the host's hops that the potential, corrected by the case's DFT results, put about 0.3 eV or more under their route's top. Hops in which atoms pass from site to site in a ring round the cell, or that take an antisite about half its width from the rest of the defect, were left out. Each relaxed hop was traced from end to end, in steps that move no atom by more than about 1 Å, so a short one may have no points but its ends and its top. No frequencies were calculated. Each energy is a single point on 27 k-points, with a search for lower electronic states, extrapolated from a smearing of 0.15 eV. There the program solves a few k-points and interpolates to the rest, and the search's trials take a coarser mesh. The other methods are such single points on r²SCAN's deciding structures, on 27 k-points, scaled to their own volume of NiAl: PBEsol (390 eV, lengths × 0.9993) and RPBE (390 eV, lengths × 1.0186). Lengths, charges and moments are r²SCAN's. A route is a chain of hops that carries Cl on without end, at least partly along the named direction, and its migration barrier is its highest point over that defect's lowest form. A guest and its vacancy or extra atom travel together, within about half the cell's width, so routes on which they part are left out. Of the host's atoms only Ni was sent from site to site, so forms and routes with antisites weren't sought, though any that turned up count. They could raise or lower the barrier. Each migration barrier counts from the lowest state in its own cell, so where the boundary binds the mover it can have a higher one than the crystal and still carry more.", "known_errors": "In random cases without a gap, a second search, twice as hard and on another potential, changed the easiest direction's value by 0.03 eV on average (2% of the mean value), and by over 0.1 eV in 4 of 32, and the other direction's by 0.02 eV on average (1% of the mean value), and by over 0.1 eV in 3 of 32. In tests, mostly of metals' grain boundaries, a new search in a cell of about twice the area changed the easiest direction's value by 0.15 eV on average (8% of the mean value), and by over 0.1 eV in 7 of 12, and the other direction's by 0.13 eV on average (6% of the mean value), and by over 0.1 eV in 3 of 11. One ordered boundary or interface at 0 K isn't a real one, which is more disordered and has many routes. ", "lab_check": "Too few measurements could be compared to pass or fail our migration barriers in conducting compounds. The mean error of r²SCAN was 1.56 eV for 3 loosely measured activation energies of guests in films of TiN (205% of their size, with all of ours too high). Such measurements disagree widely, and a film may have open gaps between its grains.", "clean_boundary": {"method": "r²SCAN", "crystal": "CsCl type", "sigma": 5, "disorientation_deg": 36.87, "energy_J_m2": 1.189, "excess_volume_A": 0.34, "work_of_separation_J_m2": 3.28, "roomiest_hole_radius_A": 1.98, "roomiest_hole_radius_in_the_bulk_A": 1.6, "repeat_in_coincidence_cells": 1, "found_by": "A search of 932 trials on interatomic potentials, ranked by the learned PET-MAD, varied the grains' slide, the boundary's number of atoms and its repeat, at the crystal's composition. r²SCAN relaxed the lowest candidates, and this is the lowest of those that ended soundly, or the simplest that ties with it."}, "doubts": ["At the boundary a lone Ni vacancy's lowest route passes through antisites in r²SCAN. Those weren't sought systematically beside the guest, so the guest's barrier may be too high, and its values don't compare with that vacancy's."], "in_the_perfect_crystal": [{"defect": "Cl in place of Ni, with one Ni vacancy", "searched": {"PET-MAD": {"starts": 20, "forms": 4, "paths": 14}, "r²SCAN": {"forms": 2, "paths": 1}}, "forms": [{"form": "A", "Cl": {"neighbours_A": {"Al": [2.33, 2.33, 2.34, 2.34]}, "next_atom_beyond_those_A": 3.0, "Voronoi_volume_A3": 14.9, "from_the_nearest_Ni_site_A": 0.77, "Bader_charge_e": -1.24}, "emptiest_Ni_site_before_it_was_emptied": {"neighbours_A": {"Al": [2.48, 2.48, 2.48, 2.48, 2.48, 2.48, 2.48, 2.48], "Ni": [2.86, 2.86, 2.86, 2.86, 2.86, 2.86]}, "next_atom_beyond_those_A": 4.05, "Voronoi_volume_A3": 11.7}, "nearest_atom_to_that_site_now_A": 2.09, "Cl_to_that_A": 2.09, "over_the_lowest_form_eV": {"r²SCAN": 0.0}}, {"form": "B", "Cl": {"neighbours_A": {"Al": [2.41, 2.44, 2.58, 2.58, 2.61, 2.61, 2.78, 2.81], "Ni": [2.82, 2.83, 2.95, 3.0, 3.14, 3.15]}, "next_atom_beyond_those_A": 3.77, "Voronoi_volume_A3": 13.3, "from_the_nearest_Ni_site_A": 0.26, "Bader_charge_e": -1.2}, "emptiest_Ni_site_before_it_was_emptied": {"neighbours_A": {"Al": [2.48, 2.48, 2.48, 2.48, 2.48, 2.48, 2.48, 2.48], "Ni": [2.86, 2.86, 2.86, 2.86, 2.86, 2.86]}, "next_atom_beyond_those_A": 4.05, "Voronoi_volume_A3": 11.7}, "nearest_atom_to_that_site_now_A": 2.33, "Cl_to_that_A": 4.31, "over_the_lowest_form_eV": {"r²SCAN": 0.52}}], "main_hops": [{"hop": 1, "between_forms": ["A", "B"], "atoms_that_move_A": [["Ni", 2.96], ["Cl", 0.97]], "Cl_at_the_top": {"neighbours_A": {"Al": [2.29, 2.31]}, "next_atom_beyond_those_A": 2.54, "Voronoi_volume_A3": 13.9}, "top_over_its_two_ends_eV": {"r²SCAN": [3.03, 2.51]}, "top_over_the_lowest_form_eV": {"r²SCAN": 3.03}}], "lowest_route_in_any_direction": {"hops_in_a_repeat": 5, "repeat_A": 2.86, "highest_hop": 1, "migration_barrier_eV": {"r²SCAN": 3.03, "PBEsol": 2.79, "RPBE": 2.58}}}], "at_the_boundary": [{"defect": "Cl in place of Ni, with one Ni vacancy", "searched": {"PET-MAD": {"starts": 114, "forms": 106, "paths": 338}, "r²SCAN": {"forms": 13, "paths": 14, "further_tops_looked_at": 5}}, "forms": [{"form": "A", "Cl": {"height_A": 0.48, "neighbours_A": {"Al": [2.32, 2.57, 2.66, 2.88], "Ni": [2.4, 2.46]}, "next_atom_beyond_those_A": 3.06, "Voronoi_volume_A3": 16.1, "from_the_nearest_Ni_site_A": 1.03, "Bader_charge_e": -1.02}, "emptiest_Ni_site_before_it_was_emptied": {"height_A": 1.6, "neighbours_A": {"Al": [2.37, 2.37, 2.43, 2.43, 2.44, 2.44], "Ni": [2.48, 2.48, 2.68, 2.76, 2.86, 2.86]}, "next_atom_beyond_those_A": 3.4, "Voronoi_volume_A3": 11.3}, "nearest_atom_to_that_site_now_A": 1.51, "Cl_to_that_A": 1.51, "over_the_lowest_form_eV": {"r²SCAN": 0.0}}, {"form": "B", "Cl": {"height_A": 0.19, "neighbours_A": {"Ni": [2.11], "Al": [2.22, 2.32]}, "next_atom_beyond_those_A": 2.93, "Voronoi_volume_A3": 16.5, "from_the_nearest_Ni_site_A": 1.4, "Bader_charge_e": -1.02}, "emptiest_Ni_site_before_it_was_emptied": {"height_A": 0.35, "neighbours_A": {"Al": [2.4, 2.4, 2.42, 2.42, 2.57, 2.64], "Ni": [2.48, 2.48, 2.67, 2.86, 2.86, 2.96]}, "next_atom_beyond_those_A": 3.85, "Voronoi_volume_A3": 12.1}, "nearest_atom_to_that_site_now_A": 1.55, "Cl_to_that_A": 1.55, "over_the_lowest_form_eV": {"r²SCAN": 0.58}}, {"form": "C", "Cl": {"height_A": 1.02, "neighbours_A": {"Al": [2.28, 2.31, 2.31]}, "next_atom_beyond_those_A": 2.91, "Voronoi_volume_A3": 16.3, "from_the_nearest_Ni_site_A": 0.84, "Bader_charge_e": -1.18}, "emptiest_Ni_site_before_it_was_emptied": {"height_A": 2.74, "neighbours_A": {"Al": [2.48, 2.48, 2.49, 2.49, 2.51, 2.51, 2.56, 2.56], "Ni": [2.67, 2.78, 2.86, 2.86, 2.87, 2.9]}, "next_atom_beyond_those_A": 3.92, "Voronoi_volume_A3": 11.9}, "nearest_atom_to_that_site_now_A": 2.38, "Cl_to_that_A": 2.59, "over_the_lowest_form_eV": {"r²SCAN": 0.86}}, {"form": "D", "Cl": {"height_A": 1.09, "neighbours_A": {"Al": [2.21, 2.45, 2.55], "Ni": [2.35]}, "next_atom_beyond_those_A": 2.84, "Voronoi_volume_A3": 14.9, "from_the_nearest_Ni_site_A": 0.75, "Bader_charge_e": -1.09}, "emptiest_Ni_site_before_it_was_emptied": {"height_A": 2.74, "neighbours_A": {"Al": [2.48, 2.48, 2.49, 2.49, 2.51, 2.51, 2.56, 2.56], "Ni": [2.67, 2.78, 2.86, 2.86, 2.87, 2.9]}, "next_atom_beyond_those_A": 3.92, "Voronoi_volume_A3": 11.9}, "nearest_atom_to_that_site_now_A": 2.13, "Cl_to_that_A": 4.56, "over_the_lowest_form_eV": {"r²SCAN": 0.96}}], "main_hops": [{"hop": 1, "between_forms": ["A", "B"], "atoms_that_move_A": [["Ni", 2.57], ["Cl", 1.15]], "Cl_at_the_top": {"height_A": 0.38, "neighbours_A": {"Ni": [2.13, 2.24], "Al": [2.27]}, "next_atom_beyond_those_A": 2.6, "Voronoi_volume_A3": 13.7, "Bader_charge_e": -1.09}, "top_over_its_two_ends_eV": {"r²SCAN": [1.63, 1.05]}, "top_over_the_lowest_form_eV": {"r²SCAN": 1.63}}, {"hop": 2, "between_forms": ["one that isn't listed", "C"], "atoms_that_move_A": [["Ni", 2.77]], "Ni_at_the_top": {"height_A": 1.37, "neighbours_A": {"Al": [2.25, 2.26, 2.4, 2.41], "Cl": [2.27]}, "next_atom_beyond_those_A": 2.82, "Voronoi_volume_A3": 14.6, "Bader_charge_e": -1.31}, "top_over_the_lowest_form_eV": {"r²SCAN": 2.81}}, {"hop": 3, "between_forms": ["C", "D"], "atoms_that_move_A": [["Ni", 2.98], ["Cl", 1.12]], "Cl_at_the_top": {"height_A": 1.04, "neighbours_A": {"Ni": [2.21], "Al": [2.23]}, "next_atom_beyond_those_A": 2.5, "Voronoi_volume_A3": 15.2}, "top_over_its_two_ends_eV": {"r²SCAN": [1.95, 1.86]}, "top_over_the_lowest_form_eV": {"r²SCAN": 2.82}}], "lowest_route_along_[001]": {"hops_in_a_repeat": 7, "repeat_A": {"[001]": 2.86, "[1-20]": 0.0}, "highest_hop": 1, "migration_barrier_eV": {"r²SCAN": 1.63, "PBEsol": 1.51, "RPBE": 1.47}}, "lowest_route_along_[1-20]": {"hops_in_a_repeat": 12, "repeat_A": {"[001]": 0.0, "[1-20]": 6.4}, "highest_hop": 3, "migration_barrier_eV": {"r²SCAN": 2.82, "PBEsol": 2.72, "RPBE": 2.43}}}], "result": {"in the perfect crystal": {"migration_barrier_eV": {"r²SCAN": 3.03, "PBEsol": 2.79, "RPBE": 2.58}}, "along [001]": {"migration_barrier_eV": {"r²SCAN": 1.63, "PBEsol": 1.51, "RPBE": 1.47}}, "along [1-20]": {"migration_barrier_eV": {"r²SCAN": 2.82, "PBEsol": 2.72, "RPBE": 2.43}}, "segregation_energy_eV_negative_if_bound": {"r²SCAN": -1.79, "PBEsol": -1.65, "RPBE": -1.52}, "easiest_top_over_the_lowest_state_in_the_perfect_crystal_eV": {"r²SCAN": -0.16, "PBEsol": -0.14, "RPBE": -0.05}, "easiest_direction_less_the_perfect_crystal_eV": {"r²SCAN": -1.4, "PBEsol": -1.28, "RPBE": -1.11}, "agreement": "The methods agree on the sign. In r²SCAN, PBEsol and RPBE the migration barrier is lower along the boundary. They span 0.29 eV, or 21% of the largest.", "with_the_segregation_energy_counted": {"about": "That difference plus the segregation energy is the change in the activation energy of the flux that this defect carries, while it's dilute and in equilibrium with the perfect crystal. A strongly bound one soon fills its sites, and then gains less. Another defect may carry more.", "easiest_direction_less_the_perfect_crystal_eV": {"r²SCAN": -3.19, "PBEsol": -2.93, "RPBE": -2.64}, "agreement": "The methods agree on the sign. In r²SCAN, PBEsol and RPBE that flux has a lower activation energy along the boundary. They span 0.55 eV, or 17% of the largest."}, "log10_rates": {"about": "The common logarithm of (kT/h) exp(−E/kT), per second, with that migration barrier as E. The prefactor is assumed, and entropies and correlation are left out, so it may be off by a few powers of ten. It's for a defect that is already there.", "at_100_C": {"easiest direction": {"r²SCAN": -9.1, "PBEsol": -7.5, "RPBE": -7.0, "spread": 2.1}, "perfect crystal": {"r²SCAN": -28.0, "PBEsol": -24.8, "RPBE": -22.0, "spread": 6.0}}, "at_400_C": {"easiest direction": {"r²SCAN": 0.9, "PBEsol": 1.8, "RPBE": 2.1, "spread": 1.2}, "perfect crystal": {"r²SCAN": -9.5, "PBEsol": -7.7, "RPBE": -6.2, "spread": 3.3}}}}, "structures": {"of": "Cl in place of Ni, with one Ni vacancy, at the boundary, relaxed in r²SCAN", "cell_A": [[5.7275, 6.4036, 0.0], [-5.7275, 6.4036, 0.0], [0.0, 0.0, 28.8485]], "boundary_at_z_A": 14.42, "symbols": "Al Al Al Al Al Al Al Al Al Al Al Al Ni Ni Ni Ni Ni Ni Ni Ni Ni Ni Ni Ni Al Al Al Al Al Al Al Al Al Al Al Al Al Al Al Al Al Al Al Al Al Al Al Al Al Al Al Al Al Al Al Al Al Al Al Al Al Al Al Al Al Al Al Al Al Al Al Al Al Al Al Al Al Al Al Al Al Al Al Al Al Al Al Al Al Al Al Al Al Al Al Al Al Al Al Al Ni Ni Ni Ni Ni Ni Ni Ni Ni Ni Ni Ni Ni Ni Ni Ni Ni Ni Ni Ni Ni Ni Ni Ni Ni Ni Ni Ni Ni Ni Ni Ni Ni Ni Ni Ni Ni Ni Ni Ni Ni Ni Ni Ni Ni Ni Ni Ni Ni Ni Ni Ni Ni Ni Ni Ni Ni Ni Ni Ni Ni Ni Ni Ni Ni Ni Ni Ni Ni Ni Ni Ni Ni Ni Cl", "lowest_form_A": [[-2.15, 10.8, 0.75], [-2.15, 8.12, 1.89], [-0.72, 8.63, 28.1], [0.72, 4.4, 0.75], [0.72, 1.72, 1.89], [2.15, 2.23, 28.1], [0.72, 10.8, 0.75], [0.72, 8.12, 1.89], [2.15, 8.63, 28.1], [3.58, 10.8, 0.75], [3.58, 8.12, 1.89], [5.01, 8.63, 28.1], [-0.72, 12.58, 1.6], [-2.15, 10.45, 27.23], [-2.15, 6.72, 28.5], [2.15, 6.18, 1.6], [0.72, 4.04, 27.23], [0.72, 0.32, 28.5], [2.15, 12.58, 1.6], [0.72, 10.45, 27.23], [0.72, 6.72, 28.5], [5.01, 12.58, 1.6], [3.58, 10.45, 27.23], [3.58, 6.72, 28.5], [-2.15, 11.94, 3.38], [-2.15, 9.39, 4.57], [-2.16, 6.82, 5.86], [-2.16, 10.66, 7.16], [-2.17, 8.11, 8.42], [-2.16, 11.96, 9.72], [-2.17, 9.4, 10.94], [-2.19, 6.8, 12.24], [-2.19, 10.56, 13.64], [-0.7, 8.41, 15.19], [-0.71, 11.09, 16.29], [-0.75, 7.22, 17.74], [-0.72, 9.82, 19.02], [-0.71, 12.39, 20.32], [-0.72, 8.53, 21.6], [-0.71, 11.08, 22.87], [-0.71, 7.24, 24.17], [-0.71, 9.8, 25.4], [-0.71, 12.37, 26.73], [0.71, 5.54, 3.38], [0.71, 2.99, 4.57], [0.71, 0.42, 5.86], [0.7, 4.26, 7.16], [0.7, 1.7, 8.42], [0.7, 5.55, 9.72], [0.7, 3.01, 10.93], [0.74, 0.35, 12.35], [0.7, 4.2, 13.64], [2.11, 2.2, 15.17], [2.18, 4.72, 16.34], [2.19, 0.85, 17.79], [2.17, 3.42, 19.02], [2.16, 5.98, 20.31], [2.17, 2.13, 21.6], [2.16, 4.68, 22.87], [2.16, 0.83, 24.17], [2.15, 3.4, 25.4], [2.15, 5.97, 26.73], [0.71, 11.94, 3.38], [0.71, 9.39, 4.57], [0.71, 6.82, 5.86], [0.7, 10.65, 7.16], [0.7, 8.1, 8.42], [0.7, 11.94, 9.72], [0.67, 9.37, 10.97], [0.69, 6.83, 12.29], [0.61, 10.54, 13.6], [2.18, 8.48, 15.19], [2.12, 11.01, 16.61], [2.17, 7.3, 17.84], [2.15, 9.8, 19.06], [2.16, 12.38, 20.32], [2.14, 8.53, 21.6], [2.15, 11.08, 22.87], [2.15, 7.24, 24.17], [2.15, 9.8, 25.4], [2.15, 12.37, 26.73], [3.58, 11.94, 3.38], [3.57, 9.39, 4.57], [3.57, 6.82, 5.86], [3.56, 10.66, 7.16], [3.57, 8.1, 8.43], [3.56, 11.94, 9.7], [3.58, 9.36, 10.95], [3.55, 6.84, 12.28], [3.66, 10.47, 13.52], [5.02, 8.43, 15.16], [5.1, 11.1, 16.36], [5.02, 7.28, 17.83], [5.05, 9.81, 19.03], [5.03, 12.38, 20.32], [5.03, 8.54, 21.61], [5.03, 11.08, 22.87], [5.02, 7.24, 24.17], [5.02, 9.8, 25.4], [5.01, 12.37, 26.73], [-0.72, 10.02, 2.64], [-0.72, 7.52, 3.92], [-0.72, 11.28, 5.26], [-0.73, 8.72, 6.47], [-0.73, 12.59, 7.8], [-0.74, 10.04, 9.07], [-0.74, 7.46, 10.34], [-0.74, 11.28, 11.67], [-0.83, 8.68, 12.82], [-0.8, 12.46, 14.08], [-2.14, 9.2, 17.05], [-2.13, 11.7, 18.36], [-2.13, 7.89, 19.65], [-2.14, 10.47, 20.93], [-2.14, 6.59, 22.25], [-2.14, 9.14, 23.52], [-2.14, 11.73, 24.8], [-2.14, 7.91, 26.11], [2.14, 3.61, 2.64], [2.14, 1.11, 3.92], [2.14, 4.88, 5.25], [2.14, 2.32, 6.48], [2.14, 6.19, 7.79], [2.13, 3.65, 9.06], [2.11, 1.04, 10.38], [2.12, 4.9, 11.66], [2.11, 2.38, 12.77], [2.14, 6.1, 14.07], [0.66, 0.25, 16.03], [0.77, 2.76, 17.09], [0.74, 5.31, 18.36], [0.74, 1.51, 19.69], [0.74, 4.07, 20.93], [0.73, 0.2, 22.25], [0.73, 2.74, 23.52], [0.72, 5.32, 24.8], [0.72, 1.51, 26.11], [2.15, 10.02, 2.64], [2.14, 7.51, 3.92], [2.14, 11.28, 5.26], [2.14, 8.73, 6.49], [2.13, 12.59, 7.79], [2.13, 10.02, 9.08], [2.12, 7.46, 10.36], [2.12, 11.24, 11.62], [2.11, 8.79, 12.83], [0.79, 6.66, 16.03], [0.66, 9.15, 17.1], [0.71, 11.73, 18.39], [0.7, 7.91, 19.68], [0.71, 10.48, 20.93], [0.72, 6.6, 22.25], [0.72, 9.14, 23.52], [0.72, 11.73, 24.8], [0.72, 7.91, 26.11], [5.01, 10.02, 2.64], [5.01, 7.52, 3.92], [5.0, 11.29, 5.26], [5.0, 8.72, 6.48], [4.99, 12.59, 7.79], [4.99, 10.04, 9.06], [5.02, 7.45, 10.36], [4.97, 11.3, 11.66], [5.09, 8.67, 12.78], [5.02, 12.49, 14.1], [3.58, 6.68, 16.04], [3.65, 9.25, 17.07], [3.62, 11.68, 18.41], [3.6, 7.92, 19.72], [3.6, 10.46, 20.94], [3.58, 6.6, 22.25], [3.59, 9.15, 23.51], [3.59, 11.73, 24.8], [3.58, 7.91, 26.11], [-2.96, 6.04, 14.91]], "top_of_the_easiest_route_A": [[-2.15, 10.8, 0.75], [-2.15, 8.12, 1.89], [-0.72, 8.63, 28.1], [0.72, 4.4, 0.75], [0.72, 1.72, 1.89], [2.15, 2.23, 28.1], [0.72, 10.8, 0.75], [0.72, 8.12, 1.89], [2.15, 8.63, 28.1], [3.58, 10.8, 0.75], [3.58, 8.12, 1.89], [5.01, 8.63, 28.1], [-0.72, 12.58, 1.6], [-2.15, 10.45, 27.23], [-2.15, 6.72, 28.5], [2.15, 6.18, 1.6], [0.72, 4.04, 27.23], [0.72, 0.32, 28.5], [2.15, 12.58, 1.6], [0.72, 10.45, 27.23], [0.72, 6.72, 28.5], [5.01, 12.58, 1.6], [3.58, 10.45, 27.23], [3.58, 6.72, 28.5], [-2.15, 11.94, 3.38], [-2.15, 9.4, 4.57], [-2.16, 6.84, 5.86], [-2.16, 10.68, 7.15], [-2.16, 8.13, 8.43], [-2.18, 11.99, 9.72], [-2.19, 9.45, 10.92], [-2.18, 6.81, 12.31], [-2.18, 10.6, 13.62], [-0.57, 8.57, 15.13], [-0.73, 11.07, 16.34], [-0.73, 7.17, 17.68], [-0.72, 9.79, 19.01], [-0.72, 12.36, 20.34], [-0.71, 8.5, 21.59], [-0.71, 11.06, 22.88], [-0.71, 7.22, 24.18], [-0.71, 9.79, 25.4], [-0.71, 12.37, 26.73], [0.71, 5.54, 3.38], [0.71, 2.99, 4.57], [0.71, 0.43, 5.86], [0.7, 4.27, 7.15], [0.71, 1.72, 8.41], [0.69, 5.57, 9.72], [0.71, 3.03, 10.93], [0.72, 0.41, 12.28], [0.7, 4.29, 13.71], [2.21, 2.14, 15.15], [2.2, 4.68, 16.34], [2.2, 0.8, 17.79], [2.18, 3.37, 19.02], [2.15, 5.95, 20.32], [2.18, 2.09, 21.6], [2.16, 4.66, 22.88], [2.16, 0.82, 24.17], [2.15, 3.38, 25.4], [2.15, 5.96, 26.73], [0.71, 11.94, 3.38], [0.71, 9.4, 4.58], [0.7, 6.84, 5.86], [0.7, 10.67, 7.16], [0.68, 8.12, 8.43], [0.71, 11.96, 9.71], [0.67, 9.41, 10.95], [0.64, 6.84, 12.41], [0.58, 10.55, 13.5], [2.22, 8.45, 15.2], [2.15, 10.97, 16.69], [2.14, 7.24, 17.82], [2.15, 9.77, 19.09], [2.17, 12.35, 20.33], [2.13, 8.51, 21.61], [2.15, 11.06, 22.88], [2.15, 7.23, 24.18], [2.15, 9.79, 25.4], [2.15, 12.37, 26.73], [3.57, 11.94, 3.38], [3.57, 9.4, 4.58], [3.57, 6.84, 5.86], [3.56, 10.67, 7.16], [3.56, 8.12, 8.43], [3.57, 11.96, 9.7], [3.57, 9.37, 10.96], [3.57, 6.9, 12.25], [3.66, 10.49, 13.53], [5.04, 8.45, 15.17], [5.1, 11.0, 16.43], [5.0, 7.26, 17.88], [5.06, 9.77, 19.05], [5.04, 12.34, 20.32], [5.03, 8.51, 21.62], [5.03, 11.06, 22.88], [5.02, 7.23, 24.17], [5.02, 9.79, 25.4], [5.01, 12.37, 26.74], [-0.72, 10.02, 2.64], [-0.72, 7.52, 3.92], [-0.72, 11.3, 5.26], [-0.73, 8.74, 6.48], [-0.73, 12.61, 7.79], [-0.74, 10.08, 9.07], [-0.75, 7.47, 10.39], [-0.75, 11.35, 11.64], [-0.84, 8.74, 12.76], [-0.8, 12.5, 14.05], [-2.12, 9.14, 17.05], [-2.15, 11.69, 18.39], [-2.1, 7.85, 19.63], [-2.14, 10.44, 20.93], [-2.13, 6.56, 22.26], [-2.14, 9.12, 23.52], [-2.14, 11.72, 24.81], [-2.14, 7.9, 26.11], [2.14, 3.62, 2.64], [2.14, 1.12, 3.92], [2.14, 4.89, 5.25], [2.14, 2.34, 6.48], [2.12, 6.21, 7.78], [2.13, 3.68, 9.05], [2.14, 1.06, 10.37], [2.08, 4.94, 11.68], [2.13, 2.4, 12.78], [2.23, 6.12, 14.05], [0.58, 0.27, 16.08], [0.8, 2.7, 17.08], [0.76, 5.26, 18.37], [0.76, 1.47, 19.71], [0.75, 4.02, 20.95], [0.73, 0.17, 22.26], [0.74, 2.72, 23.52], [0.72, 5.31, 24.81], [0.72, 1.5, 26.11], [2.14, 10.02, 2.64], [2.14, 7.52, 3.92], [2.14, 11.29, 5.26], [2.13, 8.74, 6.5], [2.14, 12.61, 7.78], [2.13, 10.05, 9.07], [2.08, 7.48, 10.39], [2.17, 11.27, 11.61], [2.08, 8.8, 12.84], [0.79, 6.59, 15.92], [0.69, 9.14, 17.11], [0.71, 11.71, 18.41], [0.69, 7.88, 19.66], [0.7, 10.45, 20.94], [0.72, 6.57, 22.26], [0.71, 9.12, 23.52], [0.72, 11.72, 24.8], [0.72, 7.91, 26.11], [5.01, 10.02, 2.64], [5.0, 7.52, 3.92], [5.0, 11.29, 5.25], [5.0, 8.74, 6.48], [5.0, 12.61, 7.79], [4.99, 10.05, 9.06], [5.03, 7.48, 10.34], [4.98, 11.3, 11.66], [5.12, 8.75, 12.8], [4.15, 12.9, 15.35], [3.59, 6.65, 16.05], [3.61, 9.16, 17.12], [3.63, 11.65, 18.43], [3.57, 7.9, 19.73], [3.6, 10.43, 20.96], [3.58, 6.59, 22.26], [3.58, 9.13, 23.52], [3.59, 11.71, 24.81], [3.58, 7.91, 26.11], [-3.52, 5.82, 14.8]]}, "run_times": ["search for forms and paths on the learned potential PET-MAD (175 atoms): 4,648 s on 16 vCPUs (AMD EPYC).", "r²SCAN relaxations of forms, paths and saddles in the DFT code, 10 runs (175 atoms): 15 to 117 s each on one H100.", "force constants on the learned potential PET-MAD, from which DFT's optimiser starts, 9 runs (175 atoms): 41 to 278 s each on 8 vCPUs (AMD EPYC, Intel Xeon).", "search for forms and paths on the learned potential PET-MAD, 10 runs (127 to 175 atoms): 4 to 446 s each on 8 vCPUs (AMD EPYC, Intel Xeon).", "r²SCAN single point, with a search for lower electronic states, in the DFT code, 10 runs (127 to 175 atoms): 33 to 64 s each on one H100.", "PBEsol stresses of the perfect crystal, for its lattice, in the DFT code (2 atoms): 5 s on 16 vCPUs (AMD EPYC).", "PBEsol single point, with a search for lower electronic states, in the DFT code, 4 runs (175 atoms): 24 to 33 s each on one H100.", "RPBE stresses of the perfect crystal, for its lattice, in the DFT code (2 atoms): 7 s on 16 vCPUs (AMD EPYC).", "RPBE single point, with a search for lower electronic states, in the DFT code, 4 runs (175 atoms): 24 to 26 s each on one H100.", "r²SCAN single point, with a search for lower electronic states, in the DFT code, 2 runs (128 to 176 atoms): 32 to 52 s each on one H200.", "PBEsol single point, with a search for lower electronic states, in the DFT code, 3 runs (127 to 176 atoms): 138 to 449 s each on 16 vCPUs (AMD EPYC, Intel Xeon).", "RPBE single point, with a search for lower electronic states, in the DFT code, 3 runs (127 to 176 atoms): 76 to 592 s each on 16 vCPUs (AMD EPYC).", "r²SCAN relaxations of forms, paths and saddles in the DFT code, 3 runs (127 atoms): 383 to 468 s each on 8 vCPUs (AMD EPYC).", "PBEsol single point, with a search for lower electronic states, in the DFT code (128 atoms): 17 s on one H200.", "RPBE single point, with a search for lower electronic states, in the DFT code (128 atoms): 20 s on one H200."]}